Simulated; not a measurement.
{"formula": "Fr3AgF4", "space_group": "Immm", "property": "effective masses", "method": {"name": "r²SCAN without spin–orbit coupling or phonons, as the bare bands' conductivity masses, averaged over each edge's carriers at 300 K", "program": "The DFT code and BoltzTraP2 26.3.1"}, "notes": ["A carrier's mass is the harmonic mean over directions.", "The distance to the next band is the least at one k-point, among the states within 0.1 eV of the edge.", "A density-of-states mass gives the effective density of states at 300 K, and can lie under the conductivity mass where a band isn't parabolic.", "Spin–orbit coupling on its heavy atoms can change the masses markedly.", "Values are capped at 50 mₑ. A heavier mass is only rough, and the interpolation's noise can make it far too light.", "The remaining notes are on the crystal's structure and ground state.", "Nearly all the compounds of Fr from which the hull is built are copies of like elements' compounds, so a missing competing phase is likelier than usual.", "r²SCAN puts Cu's and Ag's filled d levels too high, so such a compound's gap is typically 1 to 2 eV too narrow, and can close."], "caution": "Some of these results are doubtful; see the notes after them.", "structure": {"cell": {"a": 4.196, "b": 7.012, "c": 14.072}, "sites": [["Fr", "2a", 0, 0, 0], ["Fr", "4j", 0.5, 0, 0.2861], ["Ag", "2c", 0.5, 0.5, 0], ["F", "8l", 0, 0.2378, 0.3845]], "relaxed_in": "r²SCAN", "starting_structure": "a guess, made by putting other elements into another crystal's structure, with its cell estimated from like compounds, by learned potentials and a fit to DFT's volumes"}, "values": {"electron_mass_mₑ": 0.48, "electron_masses_by_direction_mₑ": {"along c": 0.4, "along b": 0.45, "along a": 0.68}, "electron_density_of_states_mass_mₑ": 0.48, "effective_density_of_conduction_states_at_300_K_per_cm3": 8.4e+18, "conduction_bottom_at": "Γ", "distance_to_the_next_conduction_band_eV": 2.13, "hole_mass_mₑ": "over 50", "hole_masses_by_direction_mₑ": {"along c": 37, "along b": "over 50", "along a": "over 50"}, "hole_density_of_states_mass_mₑ": 25, "effective_density_of_valence_states_at_300_K_per_cm3": 3.2e+21, "valence_top_at": "Γ", "distance_to_the_next_valence_band_eV": 1.19}, "ground_state": {"method": "r²SCAN", "program": "dft", "energy_above_hull_meV_per_atom": 31, "magnetic_order": "none"}, "notes_on_the_results": {"notes": ["Holes, whose edge lies at Γ: 36.9 mₑ along c, 79 along b and 290 along a, with a harmonic mean of 69. Their density-of-states mass, with all bands and valleys, is 25.4 mₑ. At the edge's own wavevector, the next band lies 1.35 eV lower. Among the states within 0.1 eV of the edge, that vertical distance falls to about 1.19 eV."], "on_the_method": {"known_error": "We have no test on bands as narrow as its holes', whose masses depend strongly on the functional, and whose real carriers often hop as small polarons, while in our tests the electrons' masses of 12 semiconductors were 8% off HSE06's."}}, "run_times": {"this_property": ["r²SCAN single point with band energies, 5 runs (8 atoms, 48 k-points): from 12 s (bands at 1 k-point) to 37 s (bands at 104 k-points) on 4 vCPUs (Intel Xeon), summing to 2.1 min.", "r²SCAN single point with band energies, 2 runs (8 atoms, 48 k-points, bands at 320 k-points): 14 to 21 s each on 16 vCPUs (Intel Xeon).", "BoltzTraP2, band interpolation and Boltzmann transport (8 atoms, 2 bands, 240 irreducible k-points): 9 s on 4 vCPUs (AMD EPYC).", "Together these used 18 vCPU-minutes."]}}